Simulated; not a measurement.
{"property": "nucleation of a metal on a surface: a small cluster, flat against heaped", "metal": "Co", "atoms": 6, "substrate": "bare hexagonal La₂O₃(0001)", "series": ["Co clusters on bare hexagonal La₂O₃(0001), by the number of atoms", "Clusters of 6 atoms on bare hexagonal La₂O₃(0001), by the metal", "Clusters of 6 Co atoms, by the substrate"], "slab": "The slab was cut from the bulk crystal, with 2 layers of five planes, of which the lowest is held. Its back is bare and relaxed. Its cell has 90 atoms.", "method": "Plane-wave PAW DFT, with a dipole correction, a 2×2 k-mesh and 0.03 eV of Gaussian smearing, from which the energies are extrapolated to none. r²SCAN+rVV10 (cutoff 570 eV) chose the structures. PBEsol (510 eV) and rev-vdW-DF2 (510 eV) relaxed those again wherever they give a value, with no wider search. All are on r²SCAN+rVV10's lattice. HSE06+D3(BJ) (510 eV) gives single points on r²SCAN+rVV10's structures. In the DFT code each final energy had a search for lower electronic states with collinear spins, which doesn't try every magnetic order. There is no spin–orbit, zero-point or thermal term, and no vibrations were calculated. The free atom is in each method's lowest state, which needn't be the real atom's.", "search": "The learned potentials PET-MAD-S v1.6.0 and PET-OMat-S v1.0.0 (with D3) and a third one relaxed 506 random, grown and altered starts, and any that split or came within 4.3 Å of its periodic image was dropped. r²SCAN+rVV10 at 450 eV on a 1×1 k-mesh shifted off Γ began to relax 24 of their low structures, and went on with 7, of which 3 had the full settings. A potential also chose some of the relaxations' steps, but every structure here ends on DFT's own forces (at most 0.06 eV/Å, or 0.08 in the other relaxed methods).", "definitions": "A cluster is heaped if an atom sits on top of others, or stands over 1.2 Å above one and clearly further from the slab, so an upright one counts. Any other is called flat, and can be tilted, puckered or even three-dimensional. Either may be a saddle. One under which a bond of the slab has parted counts apart, as reacted. Reactions, alloying and defects weren't searched for. But for their difference, the energies are of the lower of flat and heaped, and a positive binding is a gain.", "known_errors": "This method missed our own marks against measurements. In r²SCAN+rVV10, dimers' binding on metals had a median error of 47% (0.09 eV; always guessing the measured median gives 34%), too strong in 6 of 14, with the right sign in 10 of 11 changes over 0.1 eV. Lone atoms' binding, nearly all on metals, had a median error of 26% (0.53 eV; always guessing the measured median gives 15%), too strong in 21 of 26, with the right sign in 48 of 62 changes over 0.1 eV. Whether the flat cluster of six is the lower gave the observed wetting in 50 of 59 pairs, and wrongly said 'wets' in 9 and 'does not wet' in 0, while guessing that metals alone are wetted gets 50. No nitride, silica or passivated face was among these. A search of twice the effort from another seed, on 25 random pairs of this sort, ended over 0.1 eV lower for 8 of 129 structures and as much higher for 1 (by at most 1.2 eV, or 11% of that one's binding against free atoms). It found 6 forms that the first hadn't, and missed 3. With a denser mesh (and a metal one layer thicker) or a wider sheet, the binding per atom of 12 clusters of four against free atoms moved by at most 0.09 eV (2%). Heaped less flat moved by at most 0.11 eV (10% of its mean size), but for one case whose new search missed the lowest heap, by 2.0 eV.", "doubts": ["Some of these results are doubtful; see the notes after them."], "energies_eV": {"heaped less flat, for the whole cluster (positive if flat is lower)": {"r²SCAN+rVV10": -0.43, "PBEsol": -0.83, "rev-vdW-DF2": -0.72, "HSE06+D3(BJ)": 0.63}, "binding per atom, against lone adatoms": {"r²SCAN+rVV10": 1.41, "PBEsol": 2.28, "rev-vdW-DF2": 1.96, "HSE06+D3(BJ)": 1.01}, "binding of the last atom, against a lone adatom": {"r²SCAN+rVV10": 1.87, "PBEsol": 2.82, "rev-vdW-DF2": 2.48}, "energy per atom over the bulk metal": {"r²SCAN+rVV10": 1.72, "PBEsol": 1.81, "rev-vdW-DF2": 1.71}, "binding per atom, against free atoms": {"r²SCAN+rVV10": 3.18, "PBEsol": 4.01, "rev-vdW-DF2": 3.46, "HSE06+D3(BJ)": 2.38}, "binding against two clusters, of 4 and 2 atoms": {"r²SCAN+rVV10": 2.27, "PBEsol": 2.69, "rev-vdW-DF2": 2.35, "HSE06+D3(BJ)": 1.77}, "binding against two clusters, of 3 and 3 atoms": {"r²SCAN+rVV10": 1.8, "PBEsol": 2.33, "rev-vdW-DF2": 2.11}}, "agreement_on_the_sign": {"heaped less flat, for the whole cluster (positive if flat is lower)": "the methods disagree", "binding per atom, against lone adatoms": "all 4 methods agree"}, "structures_in_r²SCAN+rVV10": {"surface_cell_ang": [[11.79, 0.0], [-5.89, 10.21]], "flat": {"shape": "planar", "raised_atoms": 0, "distances_between_neighbours_ang": [2.29, 2.38, 2.43, 2.43, 2.46, 2.47, 2.48, 2.49, 2.52], "each_atom's_nearest_in_the_slab_ang": ["O 1.95", "O 2.93, La 3.31", "O 1.96", "O 1.93", "O 1.93", "O 1.95"], "heights_over_the_clean_slab's_highest_atom_but_H_ang": [1.58, 1.76, 1.62, 1.65, 1.69, 1.63], "largest_move_of_a_slab_atom_but_H_ang": 1.16, "bader_charge_e": 0.44, "atoms'_Hirshfeld_moments_muB": [1.9, 2.1, 1.9, 2.0, 1.9, 2.1], "moment_of_the_cell_muB": 12.0, "highest_filled_and_lowest_empty_level_on_the_mesh_from_the_vacuum_eV": [-3.76, -3.08], "binding_within_the_cluster_lifted_off_and_frozen_eV": 11.77, "binding_of_that_frozen_cluster_to_the_slab_eV": 6.86, "distance_to_its_periodic_image_ang": 6.8, "atoms_from_its_middle_ang": ["Co 0.73 2.13 -0.08", "Co -0.39 0.04 0.10", "Co -1.47 -2.20 -0.03", "Co 2.04 0.07 -0.01", "Co 0.82 -2.13 0.04", "Co -1.73 2.10 -0.03"], "nearest_slab_atoms_ang": ["O 1.49 -3.37 -1.29", "O 3.40 0.03 -1.37", "O -2.50 3.41 -1.25", "O 1.34 3.50 -1.32", "O -2.59 -3.26 -1.25", "La 1.39 -1.10 -2.45", "La -0.56 2.36 -2.52", "La -2.65 -0.98 -2.28", "O -0.62 0.04 -2.81", "La -0.56 -4.39 -2.08", "La 3.30 2.33 -2.14"]}, "heaped": {"shape": "three-dimensional", "raised_atoms": 1, "distances_between_neighbours_ang": [2.19, 2.2, 2.2, 2.31, 2.31, 2.31, 2.31, 2.53, 2.53, 2.55, 2.79, 2.8], "each_atom's_nearest_in_the_slab_ang": ["O 2.01", "O 1.87", "O 2.02", "O 2.03", "O 4.15", "O 1.87"], "heights_over_the_clean_slab's_highest_atom_but_H_ang": [1.05, 1.6, 1.57, 1.57, 3.07, 1.6], "largest_move_of_a_slab_atom_but_H_ang": 0.93, "bader_charge_e": 0.38, "atoms'_Hirshfeld_moments_muB": [1.5, 1.8, 1.9, 1.9, 1.7, 1.8], "moment_of_the_cell_muB": 10.0, "highest_filled_and_lowest_empty_level_on_the_mesh_from_the_vacuum_eV": [-3.55, -2.92], "binding_within_the_cluster_lifted_off_and_frozen_eV": 13.09, "binding_of_that_frozen_cluster_to_the_slab_eV": 5.97, "distance_to_its_periodic_image_ang": 7.3, "atoms_from_its_middle_ang": ["Co -0.77 0.45 -0.69", "Co 0.42 -1.72 -0.14", "Co -1.78 -1.57 -0.17", "Co 0.47 2.33 -0.17", "Co -0.03 0.02 1.32", "Co 1.69 0.50 -0.14"], "nearest_slab_atoms_ang": ["O 1.08 -2.82 -1.50", "O 2.98 0.47 -1.50", "O -1.10 0.63 -2.67", "O -3.00 -2.70 -1.32", "O 0.84 3.95 -1.32", "La -3.13 -0.54 -2.45", "La -1.10 2.98 -2.46", "La 0.98 -0.56 -2.71", "La -1.04 -3.86 -2.19", "La 2.83 2.83 -2.19"]}}, "states_in_HSE06+D3(BJ)": {"flat": {"moment_of_the_cell_muB": 12.0, "highest_filled_and_lowest_empty_level_on_the_mesh_from_the_vacuum_eV": [-3.98, -2.45]}, "heaped": {"moment_of_the_cell_muB": 12.0, "highest_filled_and_lowest_empty_level_on_the_mesh_from_the_vacuum_eV": [-3.51, -2.6]}, "clean slab": {"band_edges_from_the_vacuum_on_a_3x3_mesh_through_Gamma_eV": [-6.39, -1.05]}, "D3's_part_of_heaped_less_flat_which_can_jump_with_coordination_eV": 0.08}, "lone_adatom": {"binding_against_the_free_atom_eV": {"r²SCAN+rVV10": 1.77, "PBEsol": 1.73, "rev-vdW-DF2": 1.5, "HSE06+D3(BJ)": 1.38}, "in_r²SCAN+rVV10": {"each_atom's_nearest_in_the_slab_ang": ["O 1.84"], "heights_over_the_clean_slab's_highest_atom_but_H_ang": [1.91], "largest_move_of_a_slab_atom_but_H_ang": 0.07, "bader_charge_e": -0.04, "atoms'_Hirshfeld_moments_muB": [2.8], "moment_of_the_cell_muB": 3.0, "highest_filled_and_lowest_empty_level_on_the_mesh_from_the_vacuum_eV": [-4.06, -2.19]}}, "free_atom's_unpaired_electrons": {"r²SCAN+rVV10": 3.0, "PBEsol": 3.0, "rev-vdW-DF2": 3.0, "HSE06+D3(BJ)": 3.0}, "bulk_metal_cohesive_energy_eV": {"r²SCAN+rVV10": 4.89, "PBEsol": 5.82, "rev-vdW-DF2": 5.17}, "fcc_Co_over_the_hcp_that_is_the_reference_eV": {"r²SCAN+rVV10": -0.04, "PBEsol": 0.02, "rev-vdW-DF2": 0.02}, "clean_slab_in_r²SCAN+rVV10": {"band_edges_from_the_vacuum_on_a_3x3_mesh_through_Gamma_eV": [-5.77, -1.35]}, "other_runs": "Those of the lone adatom, the clean slab and the other references are in this pair's record of two atoms, and each smaller cluster's in its own.", "notes_on_the_results": {"doubts": ["The program questioned the state or energy of the flat cluster in HSE06+D3(BJ) (dispersion_reference_change)."]}, "run_times": ["relaxations with a learned potential, and not DFT, 4 runs (96 atoms): 1 to 20 s each on one shared H100.", "search for a cluster's structures on the learned potential PET-MAD-S v1.6.0 (96 atoms): 789 s on 8 vCPUs (Intel Xeon).", "search for a cluster's structures on the learned potential PET-OMat-S v1.0.0 (96 atoms): 340 s on 8 vCPUs (AMD EPYC).", "r²SCAN+rVV10 points of a first look at a cluster, in the DFT code, 8 runs (96 atoms): 322 to 694 s each on 8 vCPUs (AMD EPYC, AMD EPYC 9755, Intel Xeon).", "r²SCAN+rVV10 points of a first look at a cluster (first steps chosen on PET-MAD-S v1.6.0, corrected to them), in the DFT code, 5 runs (96 atoms): 341 to 708 s each on 8 vCPUs (AMD EPYC, AMD EPYC 9755).", "r²SCAN+rVV10 points of a first look at a cluster (first steps chosen on PET-OMat-S v1.0.0, corrected to them), in the DFT code, 11 runs (96 atoms): 407 to 720 s each on 8 vCPUs (AMD EPYC, AMD EPYC 9755, Intel Xeon).", "r²SCAN+rVV10 points that relax a cluster (first steps chosen on PET-OMat-S v1.0.0, corrected to them), in the DFT code, 3 runs (96 atoms): 183 to 1,484 s each on 8 vCPUs (AMD EPYC, Intel Xeon).", "r²SCAN+rVV10 points that relax a cluster, in the DFT code, 2 runs (96 atoms): 710 to 872 s each on 8 vCPUs (Intel Xeon).", "r²SCAN+rVV10 points that relax a cluster (first steps chosen on PET-MAD-S v1.6.0, corrected to them), in the DFT code, 2 runs (96 atoms): 766 to 1,337 s each on 8 vCPUs (AMD EPYC, Intel Xeon).", "r²SCAN+rVV10 points that relax a cluster, with the search for lower states (first steps chosen on PET-OMat-S v1.0.0, corrected to them), in the DFT code, 2 runs (96 atoms): 2,393 to 3,894 s each on 16 vCPUs (AMD EPYC, Intel Xeon).", "r²SCAN+rVV10 points that relax a cluster, with the search for lower states (first steps chosen on PET-MAD-S v1.6.0, corrected to them), in the DFT code (96 atoms): 3,146 s on 16 vCPUs (Intel Xeon).", "PBEsol points that relax a cluster, with the search for lower states (first steps chosen on PET-OMat-S v1.0.0, corrected to them), in the DFT code (96 atoms): 1,242 s on 16 vCPUs (Intel Xeon).", "rev-vdW-DF2 points that relax a cluster, with the search for lower states (first steps chosen on PET-OMat-S v1.0.0, corrected to them), in the DFT code (96 atoms): 3,597 s on 16 vCPUs (Intel Xeon).", "HSE06+D3(BJ) single point of a cluster on its slab, with the search for lower states, in the DFT code, 2 runs (96 atoms): 312 to 510 s each on one H100.", "r²SCAN+rVV10 single points of a cluster lifted off its slab, with the search for lower states, in the DFT code, 2 runs (6 atoms): 1,619 to 3,472 s each on 8 vCPUs (Intel Xeon).", "PBEsol points that relax a cluster, with the search for lower states (first steps chosen on PET-MAD-S v1.6.0, corrected to them), in the DFT code (96 atoms): 1,578 s on 16 vCPUs (Intel Xeon).", "rev-vdW-DF2 points that relax a cluster, with the search for lower states (first steps chosen on PET-MAD-S v1.6.0, corrected to them), in the DFT code (96 atoms): 2,251 s on 16 vCPUs (AMD EPYC).", "HSE06+D3(BJ) single point, with no result as it ran out of memory: 27,572 s on 32 vCPUs (Intel Xeon)."]}